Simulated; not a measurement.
{"property": "how strain changes a point defect's energies", "host": "α-quartz", "formula": "SiO2", "defect": "Ge on a site of Si paired with an interstitial Cu", "symbol": "Ge_Si–Cu_i", "method": "Plane-wave PAW DFT, in a supercell of 144 sites with one k-point away from Γ, Gaussian smearing of 0.01 eV and no symmetry, at 0 K and without vibrations, dispersion or spin–orbit coupling. Each charge starts from its own lowest site, structure and spin, which a search of many sites, rebonded shapes and random moves had found in r²SCAN and HSE06, without strain and with an older build. HSE06 relaxed the atoms to 0.005 eV/Å without strain, and to 0.01 at each strain of the series. DD-r²SCAN, r²SCAN and HSEsol each moved the atoms again, without strain. Each method has its own lattice and elastic constants, and its cutoff's middle is 510 eV in HSE06, 570 eV in DD-r²SCAN, 570 eV in r²SCAN and 570 eV in HSEsol. DD-r²SCAN is a dielectric-dependent global hybrid on r²SCAN, whose 41.7% of exact exchange is the inverse of r²SCAN's optical permittivity. G₀W₀ gives only the slope of the host's gap, on r²SCAN's orbitals and lattice and among 4×4×2 k-points, and warned that its gap or screening isn't converged. Each relaxed cell was searched for lower electronic states, with an open shell's net spin held. A strained one starts from the unstrained structure and magnetic order, so another form may come lower under strain. Dipoles come from the stress less the perfect supercell's, averaged over the defect's own symmetry. Charged formation energies have Kumagai and Oba's correction, with r²SCAN's static permittivity and its slope in the strain. Their dipoles take the band edge's own slope, in place of the program's estimated offset.", "known_error": "Against measurements, and as a share of their mean size, HSE06 missed the volumes of 12 dopants in Si, Ge, GaAs and diamond by 20% on average, the pressure shifts of 16 levels in Si, Ge, GaAs and InP by 19%, and the traceless dipoles of 6 defects in Si and diamond by 26%, with every clear sign right. Most of those levels' shifts are largely the band's own. No other host was checked, and so no oxide or nitride.", "definitions": "Strain and stress are positive in tension. The conventional cell's a lies along x and its b in the plane of x and y, and tensors are listed as xx, yy, zz, yz, xz and xy. The elastic dipole is minus the formation energy's slope in the strain, with the atoms' chemical potentials fixed. The relaxation volume is that energy's slope in the pressure, where 1 Å³ is 6.24 meV/GPa. It's the crystal's change of volume at a fixed number of sites. An atom's listed neighbours are only its nearest, and may leave out bonds that are over about a tenth longer. A charged defect's values depend on where its electrons go, and have the Fermi level tied to the valence band's top unless they name the conduction band. Where a strain splits either edge, dipoles and slopes take its mean, while the series takes the highest valence state and the lowest conduction one. Under biaxial strain the crystal is a film on the named plane with a free face, and under uniaxial stress a bar along the named direction with free sides, both by linear elasticity. Slopes are for the printed orientation under each equivalent plane or direction. The series takes at each sign the one that lowers the energy most, as if the defect could turn. Each charge is oriented and turned by itself, so the difference of two charges' printed slopes needn't be a level's. The values hold only for the printed form and its copies under the host's symmetry. Any form on an unlike site or along an unlike bond wasn't strained, though it can lie close in energy and have slopes of the other sign.", "notes": ["In this host relaxation volumes, and the slopes that follow from them, can depend on the supercell's size. In r²SCAN a larger supercell changed 5 of 14 tested states' relaxation volumes in this host by 12 to 26%.", "A charged state's volume from the pressure series' energies is rough in this host. A level that involves a strongly relaxed state can depend on the cell. ", "By the search it can also take the charge -1, at which it wasn't strained.", "All the methods share a supercell and k-point that needn't have the host's symmetry. Where an unpaired electron has nearly equal orbitals to choose from, that can pick one or turn the dipole.", "DD-r²SCAN has no value for the charge +1, since an atom moved 0.68 Å from HSE06's structure.", "In HSE06 the relaxation volume of the charge +2 is 0.1 Å³ by the energies at the two pressures, against 1.3 by the stress, so it's unsure or changes quickly with the volume."], "host_crystal": {"space_group": "P3_221", "a_b_c_Å": {"HSE06": [4.982, 4.982, 5.467], "DD-r²SCAN": [4.904, 4.904, 5.392], "r²SCAN": [4.919, 4.919, 5.416], "HSEsol": [4.932, 4.932, 5.418]}, "volume_per_atom_Å3": {"HSE06": 13.06, "DD-r²SCAN": 12.48, "r²SCAN": 12.61, "HSEsol": 12.68}, "bulk_modulus_GPa": {"HSE06": 32, "DD-r²SCAN": 36, "r²SCAN": 38, "HSEsol": 31}, "elastic_constants_in_HSE06_GPa": {"C11": 87, "C12": -3, "C13": 7, "C14": 20, "C24": -20, "C33": 94, "C44": 55, "C56": 20, "C66": 45}, "band_gap_eV": {"HSE06": 7.7, "DD-r²SCAN": 10.63, "r²SCAN": 6.61, "HSEsol": 7.73}, "gap_under_pressure_meV_per_GPa": {"HSE06": 105.0, "DD-r²SCAN": 129.0, "r²SCAN": 93.1, "HSEsol": 104.0, "G₀W₀": 77.2}, "dipole_to_add_per_unit_charge_for_the_conduction_band_in_HSE06_eV": [3.5, 3.5, 3.0, 0.0, 0.0, 0.0]}, "states": [{"charge": 2, "net_spin_μB": 1, "structure_in_HSE06": {"point_group_within_0.04_Å": "1", "in_words": "One Ge has 4 O at 1.68 to 1.81 Å, and lies 0.23 Å from a site of Si, which in the perfect crystal has 4 neighbours at a mean 1.61 Å. One Cu lies between the sites, with 2 O at 1.88 to 1.90 Å and 2 O at 2.18 to 2.25 Å. The host's other largest moves are O by 0.40 Å and O by 0.39 Å. The largest moments, in μB, are 0.78 on Cu.", "nearest_atoms_Å": ["Ge 0.57 1.24 -0.48", "Cu -0.63 -1.19 0.41", "O 0.04 2.61 -1.30", "O 2.09 1.50 0.23", "O 0.47 -0.35 -1.27", "O -0.62 0.66 0.76", "O -0.67 -3.07 0.21", "O 0.46 -2.09 2.17"]}, "Bader_charges_and_volumes_in_HSE06": "Ge +2.62 e and 7.7 Å³; Cu +1.34 e and 10.5 Å³; the perfect host's O -1.68 e and 18.2 Å³; the perfect host's Si +3.35 e and 2.7 Å³", "elastic_dipole_eV": {"HSE06": [-0.8, 3.5, -2.4, 0.4, 0.7, -1.6], "DD-r²SCAN": [-0.4, 4.0, -2.0, 0.5, 0.6, -1.7], "r²SCAN": [-0.8, 4.1, -1.2, 0.6, 0.5, -1.5], "HSEsol": [-1.2, 3.3, -2.3, 0.5, 0.6, -1.5]}, "relaxation_volume_Å3": {"HSE06": 1.3, "DD-r²SCAN": 3.2, "r²SCAN": 3.7, "HSEsol": 0.5}, "relaxation_volume_with_the_Fermi_level_at_the_conduction_band_Å3": {"HSE06": 34.9, "DD-r²SCAN": 44.6, "r²SCAN": 33.5, "HSEsol": 33.9}, "slopes_of_the_formation_energy": {"meV_per_%_of_biaxial_strain": {"(0 0 1)": {"HSE06": -30, "DD-r²SCAN": -39, "r²SCAN": -36, "HSEsol": -24}}, "meV_per_%_of_strain_under_uniaxial_stress": {"[1 0 0]": {"HSE06": 10, "DD-r²SCAN": 10, "r²SCAN": 15, "HSEsol": 17}, "[1 1 0]": {"HSE06": -10, "DD-r²SCAN": -11, "r²SCAN": -14, "HSEsol": -7}, "[0 1 0]": {"HSE06": -43, "DD-r²SCAN": -49, "r²SCAN": -47, "HSEsol": -41}}}}, {"charge": 1, "net_spin_μB": 0, "structure_in_HSE06": {"point_group_within_0.1_Å": "1", "in_words": "One Cu lies between the sites, with 2 O at 1.93 to 1.94 Å. One Ge has 4 O at 1.70 to 1.78 Å, and lies 0.25 Å from a site of Si, which in the perfect crystal has 4 neighbours at a mean 1.61 Å. The host's other largest moves are O by 0.30 Å.", "nearest_atoms_Å": ["Cu -0.58 -1.25 0.34", "Ge 0.64 1.22 -0.40", "O 0.08 2.67 -1.09", "O 2.14 1.47 0.37", "O 0.66 -0.13 -1.50", "O -0.55 0.63 0.79", "O -0.61 -3.18 0.36"]}, "Bader_charges_and_volumes_in_HSE06": "Cu +0.74 e and 14.1 Å³; Ge +2.64 e and 7.3 Å³", "elastic_dipole_eV": {"HSE06": [1.9, 3.5, 1.1, -0.2, -0.1, -0.9], "r²SCAN": [2.0, 3.7, 1.9, -0.4, -0.2, -1.1], "HSEsol": [1.5, 3.2, 1.0, -0.3, -0.2, -0.9]}, "relaxation_volume_Å3": {"HSE06": 11.2, "r²SCAN": 11.0, "HSEsol": 10.2}, "relaxation_volume_with_the_Fermi_level_at_the_conduction_band_Å3": {"HSE06": 28.0, "r²SCAN": 25.9, "HSEsol": 26.9}, "slopes_of_the_formation_energy": {"meV_per_%_of_biaxial_strain": {"(0 0 1)": {"HSE06": -52, "r²SCAN": -53, "HSEsol": -46}}, "meV_per_%_of_strain_under_uniaxial_stress": {"[1 0 0]": {"HSE06": -17, "r²SCAN": -13, "HSEsol": -12}, "[1 1 0]": {"HSE06": -21, "r²SCAN": -17, "HSEsol": -17}, "[0 1 0]": {"HSE06": -37, "r²SCAN": -37, "HSEsol": -33}}}}], "levels": [{"transition": "(+2/+1)", "above_the_valence_band_eV": {"HSE06": 1.5, "r²SCAN": 0.71, "HSEsol": 1.52}, "growth_of_its_distance_from_the_valence_band_meV_per_GPa": {"HSE06": 62, "r²SCAN": 46, "HSEsol": 60}, "growth_of_its_distance_from_the_conduction_band_meV_per_GPa": {"HSE06": 43, "r²SCAN": 47, "HSEsol": 44}}], "agreement_of_the_methods": "Each of the defect's volumes and slopes has 3 to 4 methods. Of the 14 that aren't close to zero, they agree on every sign, and their range is a median 23% of the largest size. They agree on the order of the charges' volumes.", "series_in_HSE06": {"hydrostatic_pressure": {"volume_change_%": [-1.5, 0.0, 1.5], "pressure_GPa": [0.52, 0.0, -0.45], "band_gap_eV": [7.754, 7.702, 7.649], "charge_+2": {"change_in_formation_energy_meV": [6, 0, 6], "the_same_at_the_conduction_band_meV": [110, 0, -101], "mean_distance_from_Ge_to_its_4_nearest_O_Å": [1.741, 1.742, 1.742], "mean_distance_from_Cu_to_its_2_nearest_O_Å": [1.889, 1.889, 1.888]}, "charge_+1": {"change_in_formation_energy_meV": [36, 0, -29], "the_same_at_the_conduction_band_meV": [88, 0, -82], "mean_distance_from_Cu_to_its_2_nearest_O_Å": [1.933, 1.934, 1.933], "mean_distance_from_Ge_to_its_4_nearest_O_Å": [1.731, 1.732, 1.732]}, "(+2/+1)_above_the_valence_band_eV": [1.529, 1.499, 1.465]}, "biaxial_strain_on_(0 0 1)": {"strain_%": [-2.0, -1.0, 0.0, 1.0, 2.0], "stress_GPa": [-1.82, -0.88, 0.0, 0.78, 1.53], "volume_change_per_unit_strain": 1.85, "band_gap_eV": [7.834, 7.768, 7.702, 7.633, 7.55], "rise_of_the_valence_top_beyond_its_mean_slope_meV": [-1, -1, 0, 4, 21], "charge_+2": {"change_in_formation_energy_meV": [70, 33, 0, -21, -8], "the_same_at_the_conduction_band_meV": [334, 164, 0, -160, -313], "mean_distance_from_Ge_to_its_4_nearest_O_Å": [1.74, 1.741, 1.742, 1.742, 1.743], "mean_distance_from_Cu_to_its_2_nearest_O_Å": [1.887, 1.888, 1.889, 1.889, 1.889]}, "charge_+1": {"change_in_formation_energy_meV": [114, 55, 0, -48, -78], "the_same_at_the_conduction_band_meV": [246, 121, 0, -117, -230], "mean_distance_from_Cu_to_its_2_nearest_O_Å": [1.918, 1.925, 1.934, 1.936, 1.938], "mean_distance_from_Ge_to_its_4_nearest_O_Å": [1.73, 1.731, 1.732, 1.732, 1.733]}, "(+2/+1)_above_the_valence_band_eV": [1.543, 1.521, 1.499, 1.472, 1.429]}, "uniaxial_stress_along_[1 0 0]_unless_another_is_named": {"strain_%": [-1.0, 0.0, 1.0], "stress_GPa": [-0.8, 0.0, 0.8], "volume_change_per_unit_strain": 0.89, "band_gap_eV": [7.733, 7.702, 7.657], "rise_of_the_valence_top_beyond_its_mean_slope_meV": [0, 0, 13], "charge_+2": {"direction": ["[1 0 0]", null, "[0 1 0]"], "change_in_formation_energy_meV": [-10, 0, -16], "the_same_at_the_conduction_band_meV": [51, 0, -106], "mean_distance_from_Ge_to_its_4_nearest_O_Å": [1.741, 1.742, 1.743], "mean_distance_from_Cu_to_its_2_nearest_O_Å": [1.891, 1.889, 1.891]}, "charge_+1": {"direction": ["[1 0 0]", null, "[0 1 0]"], "change_in_formation_energy_meV": [18, 0, -26], "the_same_at_the_conduction_band_meV": [48, 0, -71], "mean_distance_from_Cu_to_its_2_nearest_O_Å": [1.93, 1.934, 1.925], "mean_distance_from_Ge_to_its_4_nearest_O_Å": [1.731, 1.732, 1.732]}, "(+2/+1)_above_the_valence_band_eV": [1.526, 1.499, 1.489]}}, "run_times": ["HSE06 relaxation and search for lower states of the perfect supercell, in the DFT code (144 atoms): 24 s on one H200.", "HSE06 relaxation and search for lower states, in the DFT code, 2 runs (145 atoms): 28 to 29 s each on one H100.", "HSE06 relaxations and searches for lower states under strain of the perfect supercell, in the DFT code (144 atoms): 37 s on one H100.", "HSE06 relaxations and searches for lower states under strain of the perfect supercell, in the DFT code, 3 runs (144 atoms): 38 to 68 s each on one H200.", "HSE06 relaxations and searches for lower states under strain, in the DFT code, 2 runs (145 atoms): 155 to 198 s each on one H100.", "DD-r²SCAN relaxation and search for lower states of the perfect supercell, in the DFT code (144 atoms): 47 s on one H200.", "DD-r²SCAN relaxation and search for lower states, in the DFT code, 2 runs (145 atoms): 44 to 54 s each on one H100.", "r²SCAN relaxation and search for lower states of the perfect supercell, in the DFT code (144 atoms): 97 s on 8 vCPUs (AMD EPYC).", "r²SCAN relaxation and search for lower states, in the DFT code, 2 runs (145 atoms): 180 to 226 s each on 8 vCPUs (AMD EPYC 9755).", "HSEsol relaxation and search for lower states of the perfect supercell, in the DFT code (144 atoms): 46 s on one H200.", "HSEsol relaxation and search for lower states, in the DFT code, 2 runs (145 atoms): 41 to 46 s each on one H100."]}